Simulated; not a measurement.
{"formula": "TaNb15", "space_group": "Cmmm", "property": "plasma frequency and Fermi velocity", "method": {"name": "r²SCAN", "program": "The DFT code and BoltzTraP2 26.3.1", "known_error": "In our tests on 28 metals, its plasma frequencies missed the measured ones by 13% in the median and were mostly too high, most of all in the magnets Fe and FeSn, at 1.7 and 2.6 times the measured."}, "notes": ["The sums over the Fermi surface are at 300 K, without spin–orbit coupling. The plasma frequency is Drude's, unscreened. All electrons are taken to have one mean free path λ, which isn't calculated. Correlations that make electrons heavier are left out."], "caution": "Some of these results are doubtful; see the notes after them.", "values": {"plasma_frequency_eV": 7.55, "rms_fermi_velocity_1e5_m_per_s": 5.34, "resistivity_times_mean_free_path_1e-16_ohm_m2": 4.98, "lowest_plasma_frequency_eV": 7.13, "highest_plasma_frequency_eV": 8.23, "resistivity_times_mean_free_path_along_best_axis_1e-16_ohm_m2": 4.19, "resistivity_times_mean_free_path_along_worst_axis_1e-16_ohm_m2": 5.65}, "structure": {"cell": {"a": 6.61, "b": 9.327, "c": 9.354}, "sites": [["Ta", "2a", 0, 0, 0], ["Nb", "2b", 0.5, 0, 0], ["Nb", "2c", 0.5, 0, 0.5], ["Nb", "2d", 0, 0, 0.5], ["Nb", "4e", 0.25, 0.25, 0], ["Nb", "4f", 0.25, 0.25, 0.5], ["Nb", "8n", 0, 0.2483, 0.2481], ["Nb", "8o", 0.2514, 0, 0.2512]], "relaxed_in": "r²SCAN", "starting_structure": "a guess, made by putting other elements into another crystal's structure, and relaxing or resizing it with learned potentials"}, "ground_state": {"method": "r²SCAN", "program": "dft", "energy_above_hull_meV_per_atom": 1, "magnetic_order": "none"}, "notes_on_the_results": {"notes": ["The plasma frequency is 8.23 eV along a, 7.23 along b and 7.13 along c, with a root mean square of 7.55. On their own k-mesh, these sums have 1.38 states per eV and atom at the Fermi level.", "The resistivity times λ is 4.19 × 10⁻¹⁶ Ω m² along a, 5.35 along b and 5.65 along c, with a harmonic mean of 4.98.", "A check of the slopes at some points suggests that the interpolation makes the plasma frequency about 6% too low."]}, "run_times": {"this_property": ["r²SCAN single point with band energies, 38 runs (16 atoms, 144 k-points): from 11 s (bands at 55 k-points) to 99 s (bands at 845 k-points) on 16 vCPUs, summing to 32 min.", "BoltzTraP2, band interpolation and Boltzmann transport, 5 runs (16 atoms): from 8 s (18 bands, 55 irreducible k-points) to 41 s (19 bands, 2,316 irreducible k-points) on 4 vCPUs (AMD EPYC), summing to 84 s.", "BoltzTraP2, band interpolation and Boltzmann transport, 2 runs (16 atoms, 19 bands): 2.8 min (6,636 irreducible k-points) and 12 min (13,520 irreducible k-points) on 32 vCPUs.", "Together these used 16 vCPU-hours."]}}